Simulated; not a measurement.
{"formula": "TaVAl", "space_group": "Amm2", "property": "orbital make-up of the electronic states", "method": {"name": "r²SCAN, with Löwdin's projections of the states", "program": "our DFT code", "known_error": "In our tests on 61 crystals, our DFT code and VASP agreed within 0.05 eV on a centre and 1 point on a share nine times in ten, but another choice of orbitals often changes a share by 10 to 60% of itself, and typically moves a centre by 0.1 eV, or by 0.3 for an early metal's d and 0.7 for a metal's p."}, "notes": ["Our DFT code projects the states on free atoms' orbitals, made orthogonal by Löwdin's method, and our own script averages over energy, so counts and shares are approximate.", "A shell's centre is the mean energy of the middle 80% of its filled states, over all its element's atoms, and its marks are the means around their 10% and 90% points. Its count includes its share of the bonds, so a formally empty shell has one too.", "Energies are from the Fermi level, and states are counted down to −17 eV. A shell may have gaps between its marks, so its centre is a mean and needn't be a level. Weight in a distant band can pull a mark far out, and the centre too.", "Densities of states are of both spins, and are converged to about 5%, except beside narrow peaks and in dips. Those at the Fermi level are averaged over about 0.1 eV, so beside a steep edge they take in its tail.", "The rest of the states lies in shells that aren't named, such as most elements' outer s, or in no orbital, as between the atoms. Most metals' empty p shells aren't projected on, so their neighbours' counts and shares take in part of that weight.", "These states are calculated without spin–orbit coupling, which would split Ta 5d."], "caution": "The crystal's structure or ground state is in some doubt; see the notes after the results.", "structure": {"cell": {"a": 8.363, "b": 5.039, "c": 8.748}, "sites": [["Ta", "4c", 0.1875, 0, 0], ["Ta", "4c", 0.3096, 0, 0.332], ["V", "2a", 0, 0, 0.4942], ["V", "2b", 0.5, 0, 0.8378], ["V", "4d", 0, 0.2375, 0.2573], ["Al", "4c", 0.2461, 0, 0.6707], ["Al", "4e", 0.5, 0.2447, 0.0828]], "relaxed_in": "r²SCAN", "starting_structure": "a guess, made by putting other elements into another crystal's structure, and relaxing or resizing it with learned potentials"}, "values": {"filled_shells": {"Ta 5d": {"electrons_per_atom": 4.0, "centre_eV": -1.79, "lower_mark_eV": -4.3, "upper_mark_eV": -0.5}, "V 3d": {"electrons_per_atom": 4.0, "centre_eV": -1.45, "lower_mark_eV": -3.4, "upper_mark_eV": -0.4}, "Al 3p": {"electrons_per_atom": 2.4, "centre_eV": -3.31, "lower_mark_eV": -6.9, "upper_mark_eV": -0.9}}, "states_at_the_fermi_level_per_eV_per_atom": 0.65, "mean_states_per_eV_per_atom_in_ranges_from_the_fermi_level": {"−1.5 to 0 eV": 1.14, "−0.3 to 0 eV": 0.75, "0 to 0.3 eV": 0.62, "0 to 1.5 eV": 0.64}, "shares_at_the_fermi_level_percent": {"V 3d": 44, "Ta 5d": 37, "Al 3p": 9, "the rest": 10}, "states_at_the_fermi_level_per_eV_per_atom_of_its_element": {"Ta 5d": 0.73, "V 3d": 0.87, "Al 3p": 0.17}}, "ground_state": {"method": "r²SCAN", "program": "our DFT code", "energy_above_hull_meV_per_atom": 61, "magnetic_order": "antiferromagnetic"}, "notes_on_the_results": {"notes": ["Within 1.5 eV of the Fermi level the density of states, per eV and atom and averaged over about 0.1 eV, is highest (1.70) at −1.30 eV. It stays above half of that from −2.12 to −0.33 eV, which reaches beyond those 1.5 eV. Within 1.5 eV of the Fermi level it is lowest (0.55) at +1.05 eV.", "The remaining notes are on the crystal's structure and ground state.", "Only some starts reach its moments, and DFT often gives such a metal moments that the real one lacks, so this one's may not be real."]}, "run_times": {"this_property": ["Our DFT code, r²SCAN single point with density of states (24 atoms, 8×8×8 k-mesh, 14×14×14 k-mesh for the density of states, spin-polarised): 7.0 min on 16 vCPUs (AMD EPYC)."]}}